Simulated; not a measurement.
{"formula": "Pt3B", "space_group": "P222_1", "property": "plasma frequency and Fermi velocity", "method": {"name": "r²SCAN", "program": "The DFT code and BoltzTraP2 26.3.1", "known_error": "In our tests on 28 metals, its plasma frequencies missed the measured ones by 13% in the median and were mostly too high, most of all in the magnets Fe and FeSn, at 1.7 and 2.6 times the measured."}, "notes": ["BoltzTraP2 interpolated the bands from 765 irreducible k-points. The sums over the Fermi surface are at 300 K, without spin–orbit coupling. The plasma frequency is Drude's, unscreened. All electrons are taken to have one mean free path λ, which isn't calculated. Correlations that make electrons heavier are left out."], "values": {"plasma_frequency_eV": 5.61, "rms_fermi_velocity_1e5_m_per_s": 5.99, "resistivity_times_mean_free_path_1e-16_ohm_m2": 10.4, "lowest_plasma_frequency_eV": 3.94, "highest_plasma_frequency_eV": 6.65, "resistivity_times_mean_free_path_along_best_axis_1e-16_ohm_m2": 7.75, "resistivity_times_mean_free_path_along_worst_axis_1e-16_ohm_m2": 18.0}, "structure": {"cell": {"a": 3.828, "b": 7.262, "c": 3.966}, "sites": [["Pt", "2a", 0.2617, 0, 0], ["Pt", "2c", 0, 0.3475, 0.25], ["Pt", "2d", 0.5, 0.6475, 0.25], ["B", "2c", 0, 0.7833, 0.25]], "relaxed_in": "r²SCAN", "starting_structure": "a guess, made by putting other elements into another crystal's structure, and relaxing or resizing it with learned potentials"}, "ground_state": {"method": "r²SCAN", "program": "dft", "energy_above_hull_meV_per_atom": 0, "magnetic_order": "none"}, "notes_on_the_results": {"notes": ["The plasma frequency is 6.65 eV along c, 5.90 along a and 3.94 along b, with a root mean square of 5.61.", "The resistivity times λ is 7.75 × 10⁻¹⁶ Ω m² along c, 9.73 along a and 18.0 along b, with a harmonic mean of 10.4."]}, "run_times": {"this_property": ["r²SCAN single point with band energies (8 atoms, 392 k-points, bands at 125 k-points): 22 s on 4 vCPUs (AMD EPYC).", "r²SCAN single point with band energies, 4 runs (8 atoms, 392 k-points): from 12 s (bands at 320 k-points) to 25 s (bands at 765 k-points) on 16 vCPUs, summing to 69 s.", "BoltzTraP2, band interpolation and Boltzmann transport, 3 runs (8 atoms): from 8 s (6 bands, 125 irreducible k-points) to 11 s (7 bands, 322 irreducible k-points) on 4 vCPUs (AMD EPYC), summing to 29 s.", "Together these used 22 vCPU-minutes."]}}